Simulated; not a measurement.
{"reaction": "MoF6 + SiH3N(CH3)2 → Mo(N(CH3)2)F5 + SiH3F", "what": "Exchange of ligands in the gas: F on Mo changes places with N(CH3)2 on the Si of SiH3N(CH3)2.", "about": "One reaction of two uncharged molecules in the gas. The first is a precursor for atomic layer or chemical vapour deposition, a fragment of one or the product of its earlier exchanges, and the other a co-reactant, etchant, by-product or radical that it may meet. Such reactions run where doses overlap, and are only analogues of those on a surface. The reaction was listed by rule, so the same pair may react faster in another way, and its molecules may never have been made. Each is taken as a monomer, though some, such as BH3 and many of Al's, dimerise. Formulas show which atoms are joined, and no multiple bonds.", "method": {"program": "PySCF 2.15.1, in Gaussian basis sets with density fitting. Elements beyond Kr have scalar-relativistic core potentials, and lighter ones no relativity.", "search": "The learned potential OrbMol-v2 searched each molecule's shapes, conformers and spins. It sought the path from random guesses with the bonds half made, and by drawing the free molecules together, and followed each saddle down on both sides. Isomers of one complex are taken to interconvert freely.", "structures": "The lowest few forms of each molecule and the lowest path's saddles were relaxed in ωB97X-D3(BJ), in def2-TZVP with def2-SVP on C and H. So were that path's intermediates, and the reactants' complex and the deepest one where the potential binds them by over 34 kJ/mol, in one whole spin. That functional also gave the harmonic vibrations (by finite differences), the dipoles, the Mayer bond orders and the Hirshfeld charges, whose free atoms are spherical, spin-restricted Hartree–Fock ones.", "energies": "Single points on those structures in def2-TZVPD, with no counterpoise correction. ωB97M-V is the main method, and each molecule has the spin that is lowest in it. Open shells are unrestricted, and so is a singlet saddle, pair's complex or molecule with a partly filled d shell, where ωB97X-D3(BJ) finds that lower. Those states were tested for stability only in that functional, from which the others start. The d⁰ molecules of Cr, Ru and Os were tested too, unless a doubt says otherwise, but are taken as open shells only where all four functionals prefer that by 8 kJ/mol or more, since exact exchange favours it. Other singlet molecules are restricted and untested. r²SCAN has no exact exchange, and usually puts barriers too low. Spin–orbit coupling is left out, but for the levels of free O, OH and halogen atoms, which are from separate first-order PBE0 runs in our DFT code.", "CCSD(T)": "On restricted Hartree–Fock orbitals with a frozen core, in def2-TZVPP, plus MP2's change on going to def2-QZVPP. It isn't extrapolated to a complete basis. Transition metals' outer s and p shells, and the d shells of Ga to Br and In to I, are correlated in these valence bases with no counterpoise correction, which overbinds their saddles and complexes (by up to 26 kJ/mol, or 39%, in a few tests in MP2).", "thermal_terms": "Ideal gases at 1 bar, of rigid rotors with unscaled harmonic vibrations, each in one conformer. The entropy of modes under about 100 cm⁻¹ is damped by Grimme's formula. All the methods share these terms.", "rates": "Transition-state theory from the free reactants over each saddle, with Eckart's tunnelling. That is in series with their meeting, as hard spheres 5 Å across, and with the products' parting, by detailed balance with such a meeting (or for a single product, with its falling apart at kT/h). They're forward rates, in the limit of high pressure, with any complex in a steady state. An error of 10 kJ/mol changes one eightfold at 300 °C. The shared entropies' error can be tenfold too, and isn't in the spread."}, "known_errors": ["Against measurements on small molecules, ωB97M-V missed three of our five marks. Its reaction enthalpies are off by 7 kJ/mol on average (8%) in 27 cases with no transition metal, which passed, and by 20 (24%) in 14 with one, which missed. Its 16 rates of abstraction are off threefold on average, which passed. Its 12 other rates are off twentyfold, and their changes between like cases by 106%, which missed. The worst are its only two of transition metals: Ti(NMe2)4 with NH3 is ten million times too slow, for no known reason, and Fe(CO)4 with H2, which changes spin, 20,000 times too fast. Its 20 activation energies are off by 7 kJ/mol (42%), which missed. In that order CCSD(T), which lacks that Ti case, is off by 6%, 16%, elevenfold, eightfold and 21%. Four more cases have no calculated rate. Nearly all the rates are of silanes and germanes, and none is of Mo, W, Ru, Rh or Ir, nor of an exchange between centres, a silylation, an addition to an oxo or a transfer of O.", "In 47 random cases with a rate, most of them small, a separate search from other random starts gave one over ten times higher in 1 (2%), by 300,000 times, and over ten times lower in 2.", "DFT refines only the potential's lowest saddle for a stage, unless that fails. "], "molecules": {"MoF6": {"spin": "singlet", "reacting_bonds": ["Mo–F 1.82 Å, order 0.97"], "charges_e": ["Mo +1.15"], "dipole_D": 0.0, "symmetry_number": 24}, "SiH3N(CH3)2": {"spin": "singlet", "reacting_bonds": ["Si–N 1.72 Å, order 1.11"], "charges_e": ["Si +0.34"], "dipole_D": 1.06, "symmetry_number": 1}, "Mo(N(CH3)2)F5": {"spin": "singlet", "reacting_bonds": ["Mo–N 1.89 Å, order 1.25"], "charges_e": ["Mo +1.03"], "dipole_D": 6.36, "symmetry_number": 2}, "SiH3F": {"spin": "singlet", "reacting_bonds": ["Si–F 1.61 Å, order 1.06"], "charges_e": ["Si +0.43"], "dipole_D": 1.32, "symmetry_number": 3}}, "reaction_enthalpy_at_298_K_kJ_mol": {"ωB97M-V": -88.8, "PW6B95-D3(BJ)": -101.1, "PBE0-D3(BJ)": -90.6, "r²SCAN-D4": -87.4, "CCSD(T)": -120.4, "range": "33.0 kJ/mol, 34% of their mean size", "signs": "agree"}, "of_which_zero_point_kJ_mol": -1.9, "reaction_entropy_at_298_K_J_mol_K": 12.1, "ωB97M-V_reaction_free_energy_at_1_bar_kJ_mol": {"100 °C": -92.4, "200 °C": -92.3, "300 °C": -92.0, "400 °C": -91.5}, "paths": [{"whole_spin": "singlet", "tries": 128, "path": "The lowest found. A lower one may exist.", "stages": [{"saddle_between": "the reactants' complex and the products' complex, by descents on the potential, whose saddle is like this one", "imaginary_mode_cm-1": "138i", "enthalpy_over_the_free_reactants_at_298_K_kJ_mol": {"ωB97M-V": -5.2, "PW6B95-D3(BJ)": -12.4, "PBE0-D3(BJ)": 4.0, "r²SCAN-D4": -5.6, "range": "16.4 kJ/mol, of values near zero", "signs": "differ"}, "of_which_zero_point_kJ_mol": 13.7, "entropy_at_298_K_J_mol_K": -206.2, "parting": ["Mo–F 2.17 Å, order 0.41", "Si–N 2.03 Å, order 0.55"], "forming": ["Mo–N 2.15 Å, order 0.77", "Si–F 1.77 Å, order 0.64"], "charge_on_the_first_reactants_atoms_e": -0.06, "structure_Å": "Mo 0.00 0.00 0.00; F -1.43 0.97 -0.58; F -0.49 -1.57 0.85; F 0.60 0.61 -1.99; F 1.10 1.45 0.18; F -0.54 0.56 1.66; F 1.59 -0.89 -0.19; C -2.14 -1.64 -1.42; H -2.23 -2.39 -0.63; H -2.76 -0.77 -1.19; H -2.49 -2.07 -2.37; N -0.73 -1.23 -1.60; C 0.09 -2.45 -1.78; H -0.38 -3.06 -2.57; H 1.10 -2.19 -2.09; H 0.13 -3.04 -0.85; Si -0.51 -0.04 -3.22; H -1.87 0.52 -3.09; H -0.49 -1.30 -4.02; H 0.20 0.88 -4.17"}], "lowest_complexes_found": [{"what": "the reactants' complex", "enthalpy_over_the_free_reactants_at_298_K_kJ_mol": {"ωB97M-V": -40.0, "PW6B95-D3(BJ)": -42.3, "PBE0-D3(BJ)": -29.3, "r²SCAN-D4": -37.5, "range": "13.0 kJ/mol, 35% of their mean size", "signs": "agree"}, "entropy_at_298_K_J_mol_K": -194.0, "parting": ["Mo–F 1.88 Å, order 0.84", "Si–N 1.81 Å, order 0.83"], "forming": ["Mo–N 2.36 Å, order 0.54", "Si–F 2.49 Å, order 0.08"], "charge_on_the_first_reactants_atoms_e": -0.17}]}], "rates": {"°C": [100, 200, 300, 400], "log10_rate_constant_cm3_per_molecule_and_s": {"ωB97M-V": [-16.4, -16.4, -16.3, -16.2], "PW6B95-D3(BJ)": [-15.4, -15.6, -15.6, -15.6], "PBE0-D3(BJ)": [-17.7, -17.4, -17.1, -16.9], "r²SCAN-D4": [-16.4, -16.3, -16.2, -16.2], "range": [2.3, 1.8, 1.5, 1.3]}, "ωB97M-V_log10_chance_per_collision": [-6.9, -6.9, -6.8, -6.8], "ωB97M-V_limited_at_300_°C_by": "a saddle", "ωB97M-V_tunnelling_factor_at_the_highest_saddle": [1.0, 1.0, 1.0, 1.0]}, "doubts": ["Some of these results are doubtful; see the notes after them."], "notes_on_the_results": {"doubts": ["Its highest saddle lies below the free reactants in electronic energy, where transition-state theory overstates the rate. No barrier was sought on the way into the complex before it."]}, "run_times": ["search over shapes, conformers and spins, with the learned potential OrbMol-v2, 4 runs (5 to 15 atoms): 13 to 53 s each on 4 vCPUs (AMD EPYC, Intel Xeon).", "ωB97X-D3(BJ) relaxations and vibrations, and single points in four functionals, in PySCF, 2 runs (7 to 15 atoms): 222 to 1,291 s each on 8 vCPUs (AMD EPYC, Intel Xeon).", "ωB97X-D3(BJ) relaxations and vibrations, and single points in four functionals, in PySCF, 2 runs (5 to 13 atoms): 30 to 245 s each on 4 vCPUs (AMD EPYC).", "search for a reaction's path, with the learned potential OrbMol-v2, 2 runs (20 atoms): 775 to 861 s each on 16 vCPUs (AMD EPYC).", "ωB97X-D3(BJ) saddle search and vibrations, and single points in four functionals, in PySCF (20 atoms): 1,460 s on 16 vCPUs (AMD EPYC).", "ωB97X-D3(BJ) relaxation of a complex, its vibrations, and single points in four functionals, in PySCF (20 atoms): 1,814 s on 16 vCPUs (AMD EPYC).", "CCSD(T) in a triple-zeta basis, and MP2 in that and a quadruple-zeta one, in PySCF (7 atoms): 585 s on 16 vCPUs (AMD EPYC).", "CCSD(T) in a triple-zeta basis, and MP2 in that and a quadruple-zeta one, in PySCF (13 atoms): 349 s on 8 vCPUs (AMD EPYC).", "CCSD(T) in a triple-zeta basis, and MP2 in that and a quadruple-zeta one, in PySCF (15 atoms): 3,437 s on 32 vCPUs (AMD EPYC).", "CCSD(T) in a triple-zeta basis, and MP2 in that and a quadruple-zeta one, in PySCF (5 atoms): 18 s on 4 vCPUs (AMD EPYC)."]}